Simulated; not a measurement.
{"material": "Fm-3m LaS(100) on C2/c Y₂SiO₅(10-1)", "family": "metals on semiconductors and insulators", "design": {"substrate": "Y2SiO5", "film": "LaS", "fit": 1}, "method": "One abrupt interface between two stoichiometric slabs in vacuum, at 0 K, with the film strained to the substrate. Indices are on the axes of each space group's standard setting. Each crystal was relaxed beforehand in r²SCAN+rVV10 in VASP. The learned potential PET-MAD ranked its faces and endings, and with D3 chose the arrangement, and but for magnetic metals and some other magnets set the film's thinning and inner displacements and each slab's far face, which DFT holds as they are. r²SCAN+rVV10 in our DFT code (PAW, 480 eV, dipole correction) relaxed up to 6 Å on each side of the interface, and the same atoms of each slab alone, for up to three pairs of endings. The values are those of the pair with the highest work of separation less the cost of its two cuts, which is the potential's less what the bare slabs gain in DFT. Band edges are those of the unstrained bulk crystals in HSE06, plus any spin–orbit shift from r²SCAN in VASP, lined up by the atoms' potentials in each slab's middle, and followed to the interface along any field there.", "check_against_measurements": {"summary": "The barriers were compared with published measurements on 249 pairs, whatever face was measured and with a pair's two barriers related by its measured gap, and were 0.45 eV off for electrons and 0.53 for holes (root mean square), with the largest misses on wide gaps. Their differences between two substrates under one metal beat predicting none, though for electrons only narrowly without the gaps of over 5 eV, but those between two metals on one substrate didn't: they were 0.44 eV off against 0.38, though 70% of those measured at 0.2 eV or more had the right sign. The works were compared with those of 62 pairs, mostly from liquid drops on ceramics or glass and then raised by 28% (the median by which the solid metals' calculated surface energies exceed their liquids' measured surface tensions), and were 0.76 J/m² too high on average, most of all on nitrides, SiC and diamond, and their differences were worse than predicting none (1.04 against 0.54 J/m²). The dipole is unchecked. Where two metals' barriers were calculated to differ by 0.65 eV or more, the measured difference was typically a third of that, so a ranking of metals is the calculation's, and may not hold in real contacts. The 25 electron barriers that were calculated at 0.6 eV or less, with 1.5 eV or more for holes, were 0.5 eV too low on average. About a fifth of the library was added after this comparison: most of its magnets, ordered alloys and semimetals, every crystal of over 24 atoms, and those with Pr, Nd or a noble gas. Eleven electron barriers with those metals, seven of them Cr's, were then 0.77 eV off, or 0.43 without Cr on BN, which was 2.2 eV too low. Three more were stopped unfinished.", "properties": {"electron barrier": {"bar": "missed, with an error in a change of substrate of 0.63 eV, against a bar of 0.40 and 1.31 for predicting no change", "least_change_taken_as_resolved": "0.65 eV"}, "hole barrier": {"bar": "missed, with an error in a change of substrate of 0.80 eV, against a bar of 0.40 and 1.71 for predicting no change", "least_change_taken_as_resolved": "0.8 eV"}}, "failed": {"a barrier's change between two metals on one substrate": "an error of 0.44 eV, against a bar of 0.40 and 0.38 for predicting no change", "work of separation": "an error in a change of 1.04 J/m², against a bar of 0.45 and 0.54 for predicting no change"}}, "warnings": ["Only those faces of Y₂SiO₅ that have small cells were tried, so it may have one of lower energy.", "Nothing tests how far the two crystals would react in time, or whether this interface could be grown. Other faces, endings or oxygen contents can give very different values."], "caution": "Some of these results are doubtful; see the notes after them.", "substrate": {"formula": "Y2SiO5", "space_group": "C2/c", "lattice_lengths_A": [14.412, 6.704, 10.377], "face": "(10-1)", "cells_in_the_ending": 1, "outer_planes_before_relaxing": "O₄, Y₂ at 0.4 Å, Si₂O₂ at 1.0 Å, Y₂O₂ at 1.7 Å", "on_the_relaxed_bare_face": "each element's outermost atom lies at a depth of 0.0 Å for O, 0.7 Å for Y and 0.9 Å for Si", "hse06_gap_eV": 6.56, "r2scan_rvv10_gap_without_spin_orbit_coupling_eV": 5.42, "spin_orbit_coupling_included": true, "bare_ionisation_energy_eV": 8.18, "bare_electron_affinity_eV": 1.62}, "film": {"formula": "LaS", "space_group": "Fm-3m", "lattice_lengths_A": [5.866, 5.866, 5.866], "face": "(100)", "cells_in_the_ending": 1, "outer_planes_before_relaxing": "LaS, LaS at 2.9 Å", "on_the_relaxed_bare_face": "each element's outermost atom lies at a depth of 0.0 Å for S and 0.3 Å for La", "note": "The lattice lengths are the unstrained crystal's, and the bare levels the strained film's.", "bare_work_function_eV": 2.01}, "fit": "10 cells of LaS(100) on 2 of Y₂SiO₅(10-1), with [021] along [101], in 167.4 Å² and 336 atoms; the film is strained by +2.2% and −4.8% in the plane and +0.5% along its normal", "values": {"electron_barrier_eV": 1.17, "hole_barrier_eV": 5.39, "work_of_separation_J_per_m2": 0.76, "shortest_distance_across_A": 2.45, "interface_dipole_eV": -0.79}, "standard_errors": {"work_of_separation_J_per_m2": 0.05, "electron_barrier_eV": 0.13, "hole_barrier_eV": 0.13, "interface_dipole_eV": 0.38}, "definitions": {"electron_barrier_eV": "The substrate's conduction edge less the Fermi level.", "hole_barrier_eV": "The Fermi level less the substrate's valence edge.", "work_of_separation_J_per_m2": "The energy to part the interface into two relaxed slabs, with the film still strained.", "shortest_distance_across_A": "The shortest distance between an atom of the substrate and one of the film.", "interface_dipole_eV": "How far joining raises the film's levels against the substrate's, from where a common vacuum level puts them.", "standard_errors": "Rough allowances for tied endings, a field in a slab, charge in r²SCAN's bands or a semimetal's gap on the k-mesh. They aren't statistical, and leave out the method's own error."}, "search": ["the learned potential PET-MAD, with D3's dispersion, relaxed 32 placings of 2 pairs of endings, and has a work of separation of 0.84 J/m² for this one", "Y₂SiO₅ ends, before relaxing and in one cell of its face, in O₄, Y₂ at 0.4 Å, Si₂O₂ at 1.0 Å, Y₂O₂ at 1.7 Å", "LaS ends, before relaxing and in one cell of its face, in LaS, LaS at 2.9 Å"], "other_endings": ["in the same DFT with Y₂SiO₅ ending in O₂, Y₂O₂ at 0.4 Å, Si₂O₂ at 1.2 Å, Y₂O₂ at 1.8 Å, which ranks 0.03 J/m² behind: electron barrier 1.43 eV, hole barrier 5.13 eV, dipole −0.03 eV and work of separation 0.86 J/m², with a bare ionisation energy of 7.17 eV for Y₂SiO₅ and La–O nearest across (its joined cell's furthest atom, of O, moved 1.99 Å; less sure, for a rearranged joined cell)", "another pair of endings ties with the first, in this ranking or in the potential's alone, so its values could have come first"], "bonding": "shortest distance across 2.45 Å (La–O, the film's atom first); contacts within 1.17 times their covalent radii and 0.7 Å of both atoms' shortest: La–O 6.0 per nm² at 2.45–2.96 Å, S–Y 2.4 per nm² at 2.87–2.99 Å, La–Y 1.2 per nm² at 3.48–3.93 Å", "structure": {"cell_A": [[0.0, 12.488, 0.0], [-13.408, 0.0, 0.0], [0.0, 0.0, 44.8]], "symbols": "O O O O Y Y O O Si Si Y Y O O O O O O O O Y Y Si Si O O Y Y O O O O O O O O Y Y O O Si Si Y Y O O O O O O O O Y Y Si Si O O Y Y O O O O O O O O Y Y O O Si Si Y Y O O O O O O O O Y Y Si Si O O Y Y O O O O O O O O Y Y O O Si Si Y Y O O O O O O O O Y Y Si Si O O Y Y O O O O O O O O Y Y O O Si Si Y Y O O O O O O O O Y Y Si Si O O Y Y O O O O O O O O Y Y O O Si Si Y Y O O O O O O O O Y Y Si Si O O Y Y O O O O O O O O Y Y O O Si Si Y Y O O O O O O O O Y Y Si Si O O Y Y O O O O O O O O Y Y O O Si Si Y Y O O O O O O O O Y Y Si Si O O Y Y O O O O La S La S La S La S La S La S La S La S La S La S La S La S La S La S La S La S La S La S La S La S La S La S La S La S La S La S La S La S La S La S La S La S La S La S La S La S La S La S La S La S", "substrate_atoms": 256, "positions_from_the_learned_potential_A": [[-5.12, 6.9, 7.09], [-4.92, 0.65, 7.09], [-13.01, 9.42, 6.93], [-3.72, 3.18, 6.95], [-4.99, 4.81, 7.65], [-5.05, 11.05, 7.65], [-2.97, 10.59, 7.89], [-0.38, 4.35, 7.88], [-5.94, 8.1, 7.79], [-4.11, 1.86, 7.8], [-0.74, 2.32, 8.6], [-2.62, 8.55, 8.6], [-4.88, 8.75, 8.92], [-5.18, 2.51, 8.92], [-2.79, 1.32, 8.64], [-0.56, 7.56, 8.62], [-0.38, 0.09, 9.29], [-2.97, 6.33, 9.29], [-5.32, 5.3, 9.87], [-4.73, 11.54, 9.86], [-2.47, 11.78, 9.69], [-0.87, 5.54, 9.69], [-3.95, 5.92, 10.53], [-6.1, 12.17, 10.52], [-0.74, 3.35, 10.48], [-2.62, 9.59, 10.48], [-5.0, 9.34, 11.06], [-5.06, 3.1, 11.06], [-3.33, 4.61, 11.26], [-0.02, 10.86, 11.25], [-4.26, 7.16, 11.49], [-5.79, 0.92, 11.49], [-2.39, 12.09, 12.01], [-0.96, 5.85, 12.01], [-3.36, 2.12, 12.3], [-6.7, 8.36, 12.3], [-1.71, 9.9, 12.49], [-1.64, 3.65, 12.49], [-6.06, 3.32, 12.97], [-4.0, 9.57, 12.97], [-2.74, 0.81, 13.04], [-0.61, 7.05, 13.04], [-4.2, 7.41, 13.71], [-5.86, 1.17, 13.71], [-1.41, 1.43, 13.78], [-1.94, 7.67, 13.78], [-6.27, 6.56, 14.19], [-3.79, 0.32, 14.19], [-3.79, 5.28, 14.39], [-6.27, 11.52, 14.39], [-1.94, 10.41, 14.79], [-1.41, 4.16, 14.79], [-5.86, 4.43, 14.86], [-4.2, 10.67, 14.86], [-0.61, 11.03, 15.53], [-2.74, 4.79, 15.53], [-4.0, 8.52, 15.6], [-6.06, 2.27, 15.6], [-1.64, 1.94, 16.08], [-1.71, 8.19, 16.08], [-6.7, 9.72, 16.28], [-3.36, 3.47, 16.28], [-0.98, 12.25, 16.53], [-2.37, 6.0, 16.53], [-5.72, 4.72, 17.11], [-4.33, 10.96, 17.11], [-0.01, 7.25, 17.36], [-3.34, 1.0, 17.36], [-5.06, 2.53, 17.56], [-4.99, 8.78, 17.56], [-2.7, 8.45, 18.04], [-0.65, 2.2, 18.04], [-6.09, 5.93, 18.11], [-3.96, 12.18, 18.11], [-0.85, 0.05, 18.78], [-2.5, 6.29, 18.78], [-4.77, 6.56, 18.85], [-5.29, 0.31, 18.85], [-2.91, 11.69, 19.25], [-0.44, 5.44, 19.25], [-0.44, 10.4, 19.45], [-2.91, 4.16, 19.45], [-5.29, 3.05, 19.86], [-4.77, 9.29, 19.86], [-2.5, 9.55, 19.93], [-0.85, 3.31, 19.93], [-3.96, 3.67, 20.6], [-6.09, 9.91, 20.6], [-0.65, 1.16, 20.67], [-2.7, 7.4, 20.67], [-4.99, 7.07, 21.15], [-5.06, 0.82, 21.15], [-3.35, 2.35, 21.36], [-0.0, 8.62, 21.39], [-4.31, 4.86, 21.63], [-5.74, 11.12, 21.62], [-2.49, 9.78, 22.21], [-0.94, 3.51, 22.23], [-3.42, 12.3, 22.56], [-6.61, 6.1, 22.51], [-1.72, 7.62, 22.57], [-1.68, 1.31, 22.5], [-5.95, 1.18, 23.18], [-4.03, 7.32, 23.19], [-2.73, 10.98, 23.23], [-0.62, 4.8, 23.11], [-4.29, 5.2, 23.85], [-5.72, 11.5, 23.86], [-1.32, 11.55, 23.85], [-1.98, 5.42, 23.82], [-6.34, 4.41, 24.48], [-3.68, 10.63, 24.52], [-3.82, 3.26, 24.85], [-6.11, 9.32, 24.34], [-1.89, 8.26, 24.75], [-1.66, 1.65, 24.7], [-5.94, 2.16, 25.1], [-4.14, 8.35, 25.06], [-0.85, 8.88, 25.86], [-2.62, 2.56, 25.66], [-3.79, 6.2, 25.9], [-6.4, 0.12, 25.72], [-1.75, 12.22, 26.03], [-1.7, 5.72, 26.04], [-6.3, 7.39, 26.03], [-3.34, 1.44, 26.59], [-1.6, 10.12, 26.62], [-1.45, 3.5, 26.33], [-11.82, 6.9, 7.09], [-11.62, 0.65, 7.09], [-6.31, 9.42, 6.93], [-10.42, 3.18, 6.95], [-11.7, 4.81, 7.65], [-11.75, 11.05, 7.65], [-9.67, 10.59, 7.89], [-7.08, 4.35, 7.88], [-12.64, 8.1, 7.79], [-10.82, 1.86, 7.8], [-7.44, 2.32, 8.6], [-9.32, 8.55, 8.6], [-11.58, 8.75, 8.92], [-11.89, 2.51, 8.92], [-9.5, 1.32, 8.64], [-7.26, 7.56, 8.62], [-7.08, 0.09, 9.29], [-9.68, 6.33, 9.29], [-12.02, 5.3, 9.87], [-11.44, 11.54, 9.86], [-9.17, 11.78, 9.69], [-7.58, 5.54, 9.69], [-10.66, 5.92, 10.53], [-12.8, 12.17, 10.52], [-7.44, 3.35, 10.48], [-9.32, 9.59, 10.48], [-11.7, 9.34, 11.06], [-11.76, 3.1, 11.06], [-10.04, 4.61, 11.26], [-6.73, 10.86, 11.25], [-10.97, 7.16, 11.49], [-12.49, 0.92, 11.49], [-9.09, 12.09, 12.01], [-7.66, 5.85, 12.01], [-10.06, 2.12, 12.3], [-13.4, 8.36, 12.3], [-8.41, 9.9, 12.49], [-8.35, 3.65, 12.49], [-12.76, 3.32, 12.97], [-10.7, 9.57, 12.97], [-9.44, 0.81, 13.04], [-7.32, 7.05, 13.04], [-10.9, 7.41, 13.71], [-12.56, 1.17, 13.71], [-8.12, 1.43, 13.78], [-8.64, 7.67, 13.78], [-12.97, 6.56, 14.19], [-10.49, 0.32, 14.19], [-10.49, 5.28, 14.39], [-12.97, 11.52, 14.39], [-8.64, 10.41, 14.79], [-8.12, 4.16, 14.79], [-12.56, 4.43, 14.86], [-10.9, 10.67, 14.86], [-7.32, 11.03, 15.53], [-9.44, 4.79, 15.53], [-10.7, 8.52, 15.6], [-12.76, 2.27, 15.6], [-8.35, 1.94, 16.08], [-8.41, 8.19, 16.08], [-13.4, 9.72, 16.28], [-10.06, 3.47, 16.28], [-7.69, 12.25, 16.53], [-9.07, 6.0, 16.53], [-12.43, 4.72, 17.11], [-11.04, 10.96, 17.11], [-6.71, 7.25, 17.36], [-10.05, 1.0, 17.36], [-11.77, 2.53, 17.56], [-11.7, 8.78, 17.56], [-9.41, 8.45, 18.04], [-7.35, 2.2, 18.04], [-12.8, 5.93, 18.11], [-10.67, 12.18, 18.11], [-7.55, 0.05, 18.78], [-9.21, 6.29, 18.78], [-11.47, 6.56, 18.85], [-11.99, 0.31, 18.85], [-9.62, 11.69, 19.25], [-7.14, 5.44, 19.25], [-7.14, 10.4, 19.45], [-9.62, 4.16, 19.45], [-11.99, 3.05, 19.86], [-11.47, 9.29, 19.86], [-9.21, 9.55, 19.93], [-7.55, 3.31, 19.93], [-10.67, 3.67, 20.6], [-12.8, 9.91, 20.6], [-7.35, 1.16, 20.67], [-9.41, 7.4, 20.67], [-11.7, 7.07, 21.15], [-11.77, 0.82, 21.15], [-10.05, 2.36, 21.37], [-6.73, 8.59, 21.33], [-11.02, 4.85, 21.67], [-12.44, 11.1, 21.66], [-9.2, 9.77, 22.24], [-7.57, 3.58, 22.18], [-10.15, 12.34, 22.52], [-0.01, 6.09, 22.35], [-8.38, 7.6, 22.54], [-8.33, 1.41, 22.59], [-12.73, 1.08, 23.22], [-10.77, 7.32, 23.17], [-9.44, 11.05, 23.17], [-7.29, 4.78, 23.19], [-10.91, 5.13, 23.94], [-12.49, 11.45, 23.94], [-8.04, 11.68, 23.75], [-8.67, 5.42, 23.8], [-13.02, 4.42, 24.35], [-10.3, 10.66, 24.54], [-10.71, 2.95, 25.02], [-12.87, 9.37, 25.11], [-8.48, 8.15, 24.84], [-8.16, 2.29, 24.66], [-12.82, 2.22, 25.05], [-10.81, 8.39, 24.98], [-7.08, 8.72, 25.47], [-9.3, 2.6, 25.79], [-10.45, 6.41, 25.76], [-12.92, 0.09, 25.93], [-8.35, 11.8, 26.0], [-8.33, 6.01, 25.98], [-0.63, 7.53, 26.77], [-9.28, 1.21, 26.67], [-7.39, 9.86, 26.57], [-8.9, 3.96, 26.63], [-3.9, 8.38, 37.61], [-6.58, 9.63, 37.87], [-6.58, 9.63, 34.8], [-3.9, 8.38, 34.79], [-3.91, 8.37, 31.88], [-6.59, 9.62, 31.82], [-6.66, 9.66, 28.91], [-3.96, 8.37, 28.74], [-13.28, 9.63, 37.61], [-2.56, 10.88, 37.87], [-2.55, 10.88, 34.8], [-13.28, 9.63, 34.79], [-13.25, 9.63, 31.95], [-2.55, 10.86, 31.93], [-2.48, 10.71, 29.12], [-13.08, 9.72, 29.06], [-9.26, 10.88, 37.61], [-11.94, 12.13, 37.87], [-11.94, 12.12, 34.8], [-9.26, 10.88, 34.79], [-9.26, 10.89, 31.84], [-11.94, 12.14, 31.73], [-11.97, 12.19, 28.3], [-9.33, 10.98, 28.71], [-2.56, 4.63, 37.61], [-5.24, 5.88, 37.87], [-5.23, 5.88, 34.8], [-2.56, 4.63, 34.79], [-2.57, 4.65, 31.86], [-5.24, 5.89, 31.69], [-5.12, 5.97, 28.02], [-2.62, 4.8, 28.81], [-11.94, 5.88, 37.61], [-1.22, 7.13, 37.87], [-1.21, 7.13, 34.8], [-11.94, 5.88, 34.79], [-11.93, 5.88, 31.92], [-1.22, 7.14, 31.97], [-1.07, 7.24, 29.16], [-11.93, 5.84, 28.93], [-7.92, 7.13, 37.61], [-10.6, 8.38, 37.87], [-10.6, 8.38, 34.8], [-7.92, 7.13, 34.79], [-7.91, 7.12, 31.82], [-10.58, 8.39, 31.91], [-10.56, 8.33, 29.11], [-7.94, 6.99, 28.66], [-1.21, 0.89, 37.61], [-3.9, 2.14, 37.87], [-3.89, 2.13, 34.8], [-1.22, 0.89, 34.79], [-1.21, 0.88, 31.85], [-3.89, 2.14, 31.84], [-3.82, 2.05, 28.94], [-1.2, 0.75, 28.77], [-10.6, 2.13, 37.61], [-13.28, 3.38, 37.87], [-13.28, 3.38, 34.8], [-10.6, 2.14, 34.79], [-10.63, 2.14, 31.94], [-13.3, 3.39, 31.86], [-0.03, 3.42, 28.99], [-10.82, 2.13, 29.05], [-6.58, 3.38, 37.61], [-9.26, 4.63, 37.87], [-9.26, 4.63, 34.8], [-6.58, 3.39, 34.79], [-6.55, 3.4, 31.83], [-9.24, 4.62, 31.89], [-9.35, 4.5, 29.03], [-6.38, 3.4, 28.54], [-5.24, 12.12, 37.61], [-7.92, 0.89, 37.87], [-7.92, 0.89, 34.8], [-5.24, 12.13, 34.79], [-5.24, 12.12, 31.9], [-7.93, 0.91, 31.88], [-7.96, 1.03, 29.03], [-5.22, 12.09, 28.94]], "relaxed_positions_A": [[-5.12, 6.9, 7.09], [-4.92, 0.65, 7.09], [-13.01, 9.42, 6.93], [-3.72, 3.18, 6.95], [-4.99, 4.81, 7.65], [-5.05, 11.05, 7.65], [-2.97, 10.59, 7.89], [-0.38, 4.35, 7.88], [-5.94, 8.1, 7.79], [-4.11, 1.86, 7.8], [-0.74, 2.32, 8.6], [-2.62, 8.55, 8.6], [-4.88, 8.75, 8.92], [-5.18, 2.51, 8.92], [-2.79, 1.32, 8.64], [-0.56, 7.56, 8.62], [-0.38, 0.09, 9.29], [-2.97, 6.33, 9.29], [-5.32, 5.3, 9.87], [-4.73, 11.54, 9.86], [-2.47, 11.78, 9.69], [-0.87, 5.54, 9.69], [-3.95, 5.92, 10.53], [-6.1, 12.17, 10.52], [-0.74, 3.35, 10.48], [-2.62, 9.59, 10.48], [-5.0, 9.34, 11.06], [-5.06, 3.1, 11.06], [-3.33, 4.61, 11.26], [-0.02, 10.86, 11.25], [-4.26, 7.16, 11.49], [-5.79, 0.92, 11.49], [-2.39, 12.09, 12.01], [-0.96, 5.85, 12.01], [-3.36, 2.12, 12.3], [-6.7, 8.36, 12.3], [-1.71, 9.9, 12.49], [-1.64, 3.65, 12.49], [-6.06, 3.32, 12.97], [-4.0, 9.57, 12.97], [-2.74, 0.81, 13.04], [-0.61, 7.05, 13.04], [-4.2, 7.41, 13.71], [-5.86, 1.17, 13.71], [-1.41, 1.43, 13.78], [-1.94, 7.67, 13.78], [-6.27, 6.56, 14.19], [-3.79, 0.32, 14.19], [-3.79, 5.28, 14.39], [-6.27, 11.52, 14.39], [-1.94, 10.41, 14.79], [-1.41, 4.16, 14.79], [-5.86, 4.43, 14.86], [-4.2, 10.67, 14.86], [-0.61, 11.03, 15.53], [-2.74, 4.79, 15.53], [-4.0, 8.52, 15.6], [-6.06, 2.27, 15.6], [-1.64, 1.94, 16.08], [-1.71, 8.19, 16.08], [-6.7, 9.72, 16.28], [-3.36, 3.47, 16.28], [-0.98, 12.25, 16.53], [-2.37, 6.0, 16.53], [-5.72, 4.72, 17.11], [-4.33, 10.96, 17.11], [-0.01, 7.25, 17.36], [-3.34, 1.0, 17.36], [-5.06, 2.53, 17.56], [-4.99, 8.78, 17.56], [-2.7, 8.45, 18.04], [-0.65, 2.2, 18.04], [-6.09, 5.93, 18.11], [-3.96, 12.18, 18.11], [-0.85, 0.05, 18.78], [-2.5, 6.29, 18.78], [-4.77, 6.56, 18.85], [-5.29, 0.31, 18.85], [-2.91, 11.69, 19.25], [-0.44, 5.44, 19.25], [-0.44, 10.4, 19.45], [-2.91, 4.16, 19.45], [-5.29, 3.05, 19.86], [-4.77, 9.29, 19.86], [-2.5, 9.55, 19.93], [-0.85, 3.31, 19.93], [-3.96, 3.67, 20.6], [-6.09, 9.91, 20.6], [-0.65, 1.16, 20.67], [-2.7, 7.4, 20.67], [-4.99, 7.07, 21.15], [-5.06, 0.82, 21.15], [-3.34, 2.34, 21.33], [-0.01, 8.61, 21.36], [-4.31, 4.88, 21.6], [-5.75, 11.13, 21.6], [-2.49, 9.8, 22.17], [-0.96, 3.54, 22.18], [-3.41, 12.32, 22.49], [-6.63, 6.11, 22.47], [-1.73, 7.63, 22.6], [-1.66, 1.32, 22.54], [-5.95, 1.18, 23.17], [-4.04, 7.34, 23.16], [-2.76, 11.0, 23.2], [-0.62, 4.81, 23.11], [-4.29, 5.22, 23.85], [-5.79, 11.5, 23.9], [-1.36, 11.59, 23.83], [-1.97, 5.44, 23.82], [-6.3, 4.36, 24.4], [-3.75, 10.62, 24.45], [-3.79, 3.27, 24.78], [-6.15, 9.29, 24.27], [-1.96, 8.25, 24.74], [-1.6, 1.68, 24.71], [-5.92, 2.16, 25.14], [-4.19, 8.36, 25.06], [-0.89, 8.9, 25.81], [-2.6, 2.6, 25.63], [-3.84, 6.22, 25.85], [-6.45, 0.12, 25.71], [-1.72, 12.27, 26.08], [-1.75, 5.76, 26.08], [-6.35, 7.37, 25.98], [-3.36, 1.47, 26.53], [-1.64, 10.13, 26.56], [-1.47, 3.56, 26.31], [-11.82, 6.9, 7.09], [-11.62, 0.65, 7.09], [-6.31, 9.42, 6.93], [-10.42, 3.18, 6.95], [-11.7, 4.81, 7.65], [-11.75, 11.05, 7.65], [-9.67, 10.59, 7.89], [-7.08, 4.35, 7.88], [-12.64, 8.1, 7.79], [-10.82, 1.86, 7.8], [-7.44, 2.32, 8.6], [-9.32, 8.55, 8.6], [-11.58, 8.75, 8.92], [-11.89, 2.51, 8.92], [-9.5, 1.32, 8.64], [-7.26, 7.56, 8.62], [-7.08, 0.09, 9.29], [-9.68, 6.33, 9.29], [-12.02, 5.3, 9.87], [-11.44, 11.54, 9.86], [-9.17, 11.78, 9.69], [-7.58, 5.54, 9.69], [-10.66, 5.92, 10.53], [-12.8, 12.17, 10.52], [-7.44, 3.35, 10.48], [-9.32, 9.59, 10.48], [-11.7, 9.34, 11.06], [-11.76, 3.1, 11.06], [-10.04, 4.61, 11.26], [-6.73, 10.86, 11.25], [-10.97, 7.16, 11.49], [-12.49, 0.92, 11.49], [-9.09, 12.09, 12.01], [-7.66, 5.85, 12.01], [-10.06, 2.12, 12.3], [-13.4, 8.36, 12.3], [-8.41, 9.9, 12.49], [-8.35, 3.65, 12.49], [-12.76, 3.32, 12.97], [-10.7, 9.57, 12.97], [-9.44, 0.81, 13.04], [-7.32, 7.05, 13.04], [-10.9, 7.41, 13.71], [-12.56, 1.17, 13.71], [-8.12, 1.43, 13.78], [-8.64, 7.67, 13.78], [-12.97, 6.56, 14.19], [-10.49, 0.32, 14.19], [-10.49, 5.28, 14.39], [-12.97, 11.52, 14.39], [-8.64, 10.41, 14.79], [-8.12, 4.16, 14.79], [-12.56, 4.43, 14.86], [-10.9, 10.67, 14.86], [-7.32, 11.03, 15.53], [-9.44, 4.79, 15.53], [-10.7, 8.52, 15.6], [-12.76, 2.27, 15.6], [-8.35, 1.94, 16.08], [-8.41, 8.19, 16.08], [-13.4, 9.72, 16.28], [-10.06, 3.47, 16.28], [-7.69, 12.25, 16.53], [-9.07, 6.0, 16.53], [-12.43, 4.72, 17.11], [-11.04, 10.96, 17.11], [-6.71, 7.25, 17.36], [-10.05, 1.0, 17.36], [-11.77, 2.53, 17.56], [-11.7, 8.78, 17.56], [-9.41, 8.45, 18.04], [-7.35, 2.2, 18.04], [-12.8, 5.93, 18.11], [-10.67, 12.18, 18.11], [-7.55, 0.05, 18.78], [-9.21, 6.29, 18.78], [-11.47, 6.56, 18.85], [-11.99, 0.31, 18.85], [-9.62, 11.69, 19.25], [-7.14, 5.44, 19.25], [-7.14, 10.4, 19.45], [-9.62, 4.16, 19.45], [-11.99, 3.05, 19.86], [-11.47, 9.29, 19.86], [-9.21, 9.55, 19.93], [-7.55, 3.31, 19.93], [-10.67, 3.67, 20.6], [-12.8, 9.91, 20.6], [-7.35, 1.16, 20.67], [-9.41, 7.4, 20.67], [-11.7, 7.07, 21.15], [-11.77, 0.82, 21.15], [-10.04, 2.36, 21.35], [-6.74, 8.58, 21.29], [-11.02, 4.87, 21.62], [-12.44, 11.12, 21.63], [-9.16, 9.79, 22.16], [-7.59, 3.6, 22.13], [-10.08, 12.37, 22.4], [-0.02, 6.11, 22.34], [-8.41, 7.62, 22.58], [-8.32, 1.42, 22.62], [-12.74, 1.08, 23.18], [-10.75, 7.33, 23.13], [-9.45, 11.06, 23.1], [-7.29, 4.78, 23.17], [-10.9, 5.16, 23.94], [-12.54, 11.44, 23.94], [-8.08, 11.68, 23.76], [-8.66, 5.42, 23.81], [-13.0, 4.39, 24.3], [-10.39, 10.65, 24.39], [-10.67, 2.95, 24.88], [-12.95, 9.36, 24.98], [-8.54, 8.18, 24.83], [-8.11, 2.32, 24.65], [-12.77, 2.23, 25.07], [-10.88, 8.44, 25.04], [-7.12, 8.71, 25.43], [-9.31, 2.6, 25.73], [-10.51, 6.41, 25.72], [-12.91, 0.06, 25.87], [-8.44, 11.75, 26.04], [-8.4, 6.05, 26.02], [-0.6, 7.56, 26.72], [-9.37, 1.19, 26.57], [-7.33, 9.87, 26.53], [-8.95, 3.95, 26.57], [-3.87, 8.41, 37.58], [-6.56, 9.66, 37.84], [-6.55, 9.66, 34.76], [-3.87, 8.41, 34.76], [-3.87, 8.4, 31.8], [-6.55, 9.64, 31.8], [-6.65, 9.68, 28.88], [-3.93, 8.41, 28.63], [-13.26, 9.66, 37.58], [-2.53, 10.91, 37.84], [-2.53, 10.91, 34.76], [-13.26, 9.66, 34.76], [-13.25, 9.66, 31.89], [-2.54, 10.91, 31.88], [-2.45, 10.73, 29.04], [-13.08, 9.77, 29.02], [-9.24, 10.91, 37.58], [-11.92, 12.16, 37.84], [-11.92, 12.16, 34.76], [-9.24, 10.91, 34.76], [-9.23, 10.91, 31.79], [-11.92, 12.16, 31.71], [-11.91, 12.22, 28.19], [-9.26, 11.02, 28.77], [-2.53, 4.66, 37.58], [-5.21, 5.91, 37.84], [-5.21, 5.91, 34.76], [-2.53, 4.67, 34.76], [-2.54, 4.67, 31.79], [-5.22, 5.92, 31.63], [-5.15, 6.0, 28.04], [-2.62, 4.82, 28.78], [-11.92, 5.91, 37.58], [-1.19, 7.16, 37.84], [-1.19, 7.16, 34.76], [-11.92, 5.91, 34.76], [-11.92, 5.91, 31.87], [-1.19, 7.15, 31.93], [-1.07, 7.27, 29.11], [-11.91, 5.86, 28.93], [-7.9, 7.16, 37.58], [-10.58, 8.41, 37.84], [-10.57, 8.41, 34.76], [-7.9, 7.16, 34.76], [-7.91, 7.15, 31.78], [-10.57, 8.42, 31.82], [-10.54, 8.37, 28.96], [-7.94, 7.03, 28.68], [-1.19, 0.92, 37.58], [-3.87, 2.17, 37.84], [-3.87, 2.17, 34.76], [-1.19, 0.92, 34.76], [-1.2, 0.91, 31.78], [-3.89, 2.17, 31.81], [-3.8, 2.08, 28.9], [-1.17, 0.79, 28.74], [-10.58, 2.17, 37.58], [-13.26, 3.42, 37.84], [-13.26, 3.41, 34.76], [-10.58, 2.17, 34.76], [-10.59, 2.17, 31.89], [-13.26, 3.41, 31.81], [-0.03, 3.44, 28.9], [-10.76, 2.14, 29.05], [-6.55, 3.41, 37.58], [-9.24, 4.66, 37.84], [-9.23, 4.66, 34.76], [-6.56, 3.42, 34.76], [-6.55, 3.42, 31.76], [-9.24, 4.66, 31.86], [-9.27, 4.51, 28.99], [-6.39, 3.41, 28.47], [-5.21, 12.16, 37.58], [-7.9, 0.92, 37.84], [-7.89, 0.92, 34.76], [-5.21, 12.16, 34.76], [-5.22, 12.15, 31.86], [-7.89, 0.92, 31.85], [-7.94, 1.04, 28.99], [-5.21, 12.11, 28.94]], "largest_force_eV_per_A": 0.055}, "notes_on_the_results": {"known_limit": "Against measurements of liquid metals on crystals with a gap, this method's works of separation did worse than predicting no change. They are those of ideal, clean faces, and can be many times the measured ones, above all on diamond, SiC and nitrides. Our DFT code often warns that a k-mesh, which is shifted off Γ, lacks the crystal's symmetry. For 107 bulk crystals with that warning, the HSE06 gaps were within 0.1 eV of VASP's. Its effect on the slabs is untested. "}, "run_times": ["structure search with the learned potential PET-MAD and D3 (336 atoms): 1,246 s on 16 vCPUs (Intel Xeon).", "r²SCAN+rVV10 potentials and edges of a bulk crystal in our DFT code (32 atoms): 22 s on 16 vCPUs (Intel Xeon).", "HSE06 band edges of a bulk crystal in our DFT code (32 atoms): 7 s on 60 vCPUs (AMD EPYC).", "r²SCAN+rVV10 relaxation of a slab in our DFT code, 6 runs (80 to 336 atoms): 121 to 4,435 s each on 16 vCPUs (Intel Xeon).", "r²SCAN+rVV10 single point of a slab in our DFT code, 2 runs (336 atoms): 577 to 658 s each on 60 vCPUs (Intel Xeon).", "r²SCAN+rVV10 single point of a slab in our DFT code, 3 runs (80 to 256 atoms): 194 to 685 s each on 16 vCPUs (Intel Xeon)."]}